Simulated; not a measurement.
{"formula": "Sr3LaP3", "space_group": "P2_13", "property": "lattice thermal conductivity", "of": {"temperature_K": 300}, "method": {"name": "the phonons' Boltzmann equation with three-phonon, four-phonon and isotope scattering, and wave-like tunnelling between branches, on forces from r²SCAN+rVV10", "program": "The DFT code, phono3py 4.13 and FourPhonon 1.3, with our own scripts for the force constants", "known_error": "In our test of r²SCAN near 300 K on 44 crystals that are bonded in three dimensions, it lay typically 13% above single crystals' measured values and 50% above polycrystals', and one in ten was off by a factor of 2."}, "notes": ["The crystal is taken as perfectly ordered, and any mixing of its elements on one kind of site, as in a solid solution, would usually lower the conductivity, and greatly if their masses differ widely.", "The conductivity is a mean over directions, for the perfect lattice as it is at 0 K, whether or not that survives to this temperature.", "The force constants were fitted to the forces in 50 randomly displaced supercells, with Born charges found by perturbation theory with r²SCAN.", "The strongest bonds set the cubic forces' share, which says little of a loosely held atom.", "The carriers' medians are weighted by the heat that each mode carries, and that of the free path needn't be the product of the other two. These medians follow whichever modes still carry the heat, so more scattering can raise them.", "Branches are counted from the lowest at each wavevector.", "The phonons' mesh has 125 wavevectors, and a listed mode's share of the heat is that of all its equivalent wavevectors together. The modes nearest Γ also stand for the longer waves that the mesh misses, so their shares, and those of the lowest frequencies, depend on the mesh.", "Tunnelling between branches is in the conductivity, and is left out of the shares of the heat and of the medians.", "An element's sites are numbered in the order in which the structure lists them.", "Wavevectors q are in the reciprocal axes of the conventional cell.", "The remaining notes are on the crystal's structure and ground state.", "The gap in r²SCAN+rVV10 is typically 20 to 30% too narrow, by our tests."], "values": {"conductivity_W_per_m_K": 2.0, "isotopically_pure_conductivity_W_per_m_K": 2.0, "conductivity_in_100_nm_grains_W_per_m_K": 1.5, "frequency_below_which_heat_is_carried_in_100_nm_grains_cm-1": {"50%": 44, "90%": 122}, "percent_of_heat_by_the_lowest_three_branches_in_100_nm_grains": 64, "lattice_thermal_diffusivity_mm2_per_s": 1.4, "isochoric_heat_capacity_MJ_per_m3_K": 1.42, "heat_carriers": {"median_free_path_nm": 29, "median_speed_km_per_s": 2.2, "median_lifetime_ps": 10, "percent_of_heat_capacity_that_carries_half_the_heat": 0.86}, "frequency_below_which_heat_is_carried_cm-1": {"50%": 43, "90%": 109}, "percent_of_heat_by_frequency_cm-1": {"0 to 20": 15, "20 to 40": 31, "40 to 60": 30, "60 to 80": 8, "80 to 100": 3, "100 to 120": 5, "120 to 140": 5, "over 140": 3}, "percent_of_heat_by_branch": {"1": 28, "2": 23, "3": 22, "4": 3, "5": 1, "6": 1, "7 to 84": 22}, "modes_that_carry_the_most_heat": [{"branch": 3, "at": "q = (1/5, 0, 0)", "equivalent_wavevectors": 6, "frequency_cm-1": 35, "speed_km_per_s": 4.5, "lifetime_ps": 14, "percent_of_heat": 7.9}, {"branch": 2, "at": "q = (1/5, 0, 0)", "equivalent_wavevectors": 6, "frequency_cm-1": 17, "speed_km_per_s": 2.3, "lifetime_ps": 53, "percent_of_heat": 7.8}, {"branch": 3, "at": "q = (1/5, 1/5, 0)", "equivalent_wavevectors": 12, "frequency_cm-1": 44, "speed_km_per_s": 3.8, "lifetime_ps": 11, "percent_of_heat": 7.5}, {"branch": 1, "at": "q = (1/5, 0, 0)", "equivalent_wavevectors": 6, "frequency_cm-1": 17, "speed_km_per_s": 2.3, "lifetime_ps": 48, "percent_of_heat": 7.3}, {"branch": 1, "at": "q = (1/5, 1/5, 0)", "equivalent_wavevectors": 12, "frequency_cm-1": 24, "speed_km_per_s": 2.2, "lifetime_ps": 28, "percent_of_heat": 6.6}, {"branch": 2, "at": "q = (1/5, 1/5, 0)", "equivalent_wavevectors": 12, "frequency_cm-1": 31, "speed_km_per_s": 2.8, "lifetime_ps": 13, "percent_of_heat": 4.8}, {"branch": 1, "at": "q = (2/5, 1/5, 1/5)", "equivalent_wavevectors": 24, "frequency_cm-1": 44, "speed_km_per_s": 2.2, "lifetime_ps": 8.4, "percent_of_heat": 3.1}, {"branch": 3, "at": "q = (1/5, 1/5, 1/5)", "equivalent_wavevectors": 8, "frequency_cm-1": 51, "speed_km_per_s": 3.4, "lifetime_ps": 9.0, "percent_of_heat": 3.0}], "heat_capacity_weighted_anharmonic_linewidth_percent_of_frequency": 1.9, "cubic_forces_at_classical_thermal_displacements_percent_of_harmonic": 16, "four_phonon_percent_of_heat_carrying_phonons_scattering": 7, "tunnelling_percent_of_conductivity": 13}, "structure": {"cell": {"a": 9.18}, "sites": [["Sr", "4a", 0.0658, 0.0658, 0.0658], ["Sr", "4a", 0.5692, 0.5692, 0.5692], ["Sr", "4a", 0.8138, 0.8138, 0.8138], ["La", "4a", 0.3126, 0.3126, 0.3126], ["P", "12b", 0.0079, 0.2505, 0.3783]], "relaxed_in": "r²SCAN+rVV10", "starting_structure": "a guess, made by putting other elements into another crystal's structure, and relaxing or resizing it with learned potentials"}, "ground_state": {"method": "r²SCAN+rVV10", "program": "dft", "energy_above_hull_meV_per_atom": 7, "magnetic_order": "none"}, "notes_on_the_results": {"notes": ["The conductivity would be 7% higher without four-phonon scattering, and unchanged in the relaxation-time approximation.", "Our own correction for the longest sound waves, which phono3py's mesh samples poorly, gives 16% of the conductivity.", "The grains' walls are taken to scatter every phonon. The conductivity in grains includes 0.26 W/(m K) of tunnelling, which was calculated again with the walls' scattering added to the modes' widths.", "Tunnelling isn't calculated again for the mean values without four-phonon scattering and with one isotope of each element, but is held at 0.26 W/(m K).", "By the fitted force constants, the lowest optical mode at Γ is 56 cm⁻¹, with 59% of its kinetic energy on La and 33% on Sr (30% on Sr3); and the lowest mode of the waves that double the cell, at X, is 40 cm⁻¹, moving the atoms mostly across the wavevector, with 49% of its kinetic energy on Sr (20% on Sr3 and 14% on Sr2), 37% on La and 14% on P. Under 40 cm⁻¹ the fit can be off by tens of cm⁻¹, and can hide a weak instability. A mode can be low because its atoms are heavy, so these shares needn't show which atom is held most loosely.", "A separate calculation of its harmonic spectrum, by frozen waves, found no imaginary mode at its own wavevectors.", "The remaining notes are on the crystal's structure and ground state.", "The crystal lies 7 meV per atom above another structure of this formula, one from our own calculations in space group R3c."]}, "run_times": {"this_property": ["Drawing of randomly displaced supercells: 2 s on 4 vCPUs (AMD EPYC).", "r²SCAN+rVV10 single point, 54 runs: from 20 s (112 atoms, 2 k-points) to 1.8 min (140 atoms, 2×2×2 k-mesh) on 16 vCPUs (AMD EPYC), summing to 31 min.", "r²SCAN DFPT permittivity and Born charges with their ground state (28 atoms, 3×3×3 k-mesh, further k-points of its own for the field's response): 30 s on 16 vCPUs (AMD EPYC).", "phono3py and FourPhonon, phonon Boltzmann transport with three-phonon scattering and randomly sampled four-phonon processes, after a fit of force constants to given forces (28 atoms, 125 three-phonon q-points): 2.6 min on 16 vCPUs (AMD EPYC).", "Together these used 9.2 vCPU-hours."]}}